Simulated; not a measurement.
{"formula": "K3ScP2", "space_group": "Ibam", "property": "phonon spectrum", "method": {"name": "harmonic phonons by finite displacements in r²SCAN+rVV10", "program": "The DFT code for the forces and phonopy 4.13 for the interpolation, with our own scripts for the force constants and sums", "known_error": "In our tests of r²SCAN on insulators without moments, the highest optical frequency at Γ, without any longitudinal shift, was typically 1.3% from the measured one (91 crystals) and the entropy at 298 K 1.2% (62), with nine in ten within about 6 and 4%, but one soft polar mode was 30% too low."}, "notes": ["The force constants are from frozen waves at 5 distinct wavevectors, on a superlattice that is at least 13 Å across.", "The LO–TO splitting is from Born charges and ε∞ found by perturbation theory with r²SCAN.", "The optical frequencies at Γ are without the shift of the longitudinal modes.", "The sums over the modes are given whether or not the crystal survives to each temperature, and leave out anharmonicity and thermal expansion.", "An instability between the calculated wavevectors could be missed, as could a weak one to a uniform strain.", "The Debye temperature is that of a Debye spectrum with the same mean frequency, and can lie far from the usual one, which rests on the sound waves.", "The dispersion's lines are in the reciprocal axes of the conventional cell, and run from Γ up to the wave that doubles the primitive cell. A point with * is interpolated, which is least sure for the lowest branches, and can make a real mode imaginary. At ζ = 0 the longitudinal modes have their shift for that direction.", "Wavevectors q are in the reciprocal axes of the conventional cell. After ≡ comes the shortest equivalent one.", "The remaining notes are on the crystal's structure and ground state.", "The gap in r²SCAN+rVV10 is typically 20 to 30% too narrow, by our tests."], "structure": {"cell": {"a": 7.683, "b": 14.488, "c": 6.727}, "sites": [["K", "4a", 0, 0, 0.25], ["K", "8j", 0.2097, 0.3115, 0], ["Sc", "4b", 0.5, 0, 0.25], ["P", "8j", 0.1855, 0.5944, 0]], "relaxed_in": "r²SCAN+rVV10", "starting_structure": "a guess, made by putting other elements into another crystal's structure, and relaxing or resizing it with learned potentials"}, "values": {"has_imaginary_modes": false, "highest_frequency_cm-1": 351, "optical_frequencies_at_gamma_cm-1": [59, 62, 67, 67, 68, 75, 79, 92, 93, 105, 109, 118, 121, 135, 137, 142, 153, 160, 164, 181, 184, 185, 188, 191, 218, 246, 252, 265, 273, 294, 315, 319, 342], "highest_longitudinal_frequency_at_gamma_cm-1": 351, "frequencies_at_zone_boundary_cm-1": {"q = (1/2, 1/2, 0)": [27, 45, 52, 53, 54, 59, 76, 79, 82, 92, 98, 102, 108, 111, 112, 130, 137, 141, 143, 148, 156, 159, 161, 170, 187, 197, 198, 218, 245, 249, 264, 273, 299, 317, 342, 351], "q = (0, 0, 1) ≡ (0, 1, 0)": [38, 41, 43, 52, 57, 61, 83, 84, 87, 96, 96, 107, 110, 115, 118, 124, 127, 133, 135, 147, 152, 155, 157, 179, 189, 194, 205, 209, 245, 251, 266, 274, 300, 326, 341, 343], "q = (0, 1/2, 1/2)": [50, 50, 56, 56, 72, 72, 84, 84, 86, 86, 101, 101, 111, 111, 121, 121, 133, 133, 148, 148, 165, 165, 165, 165, 181, 181, 201, 201, 253, 253, 281, 281, 318, 318, 340, 340], "q = (1/2, 0, 1/2)": [56, 56, 59, 59, 73, 73, 80, 80, 85, 85, 94, 94, 114, 114, 124, 124, 132, 132, 145, 145, 159, 159, 168, 168, 185, 185, 203, 203, 253, 253, 282, 282, 324, 324, 329, 329]}, "dispersion_cm-1": {"(ζ, 0, 0)": {"ζ = 0": [0, 0, 0, 61, 67, 67, 67, 68, 75, 79, 92, 93, 105, 109, 121, 121, 135, 137, 142, 153, 160, 164, 183, 184, 185, 188, 210, 218, 246, 252, 265, 273, 294, 315, 342, 349], "ζ = 1/2*": [25, 44, 52, 56, 59, 72, 74, 76, 81, 90, 92, 100, 101, 110, 116, 129, 141, 141, 141, 152, 157, 159, 161, 169, 187, 197, 200, 214, 245, 249, 264, 273, 300, 319, 341, 350], "ζ = 1": [38, 41, 43, 52, 57, 61, 83, 84, 87, 96, 96, 107, 110, 115, 118, 124, 127, 133, 135, 147, 152, 155, 157, 179, 189, 194, 205, 209, 245, 251, 266, 274, 300, 326, 341, 343]}, "(0, ζ, 0)": {"ζ = 0": [0, 0, 0, 59, 61, 67, 67, 68, 75, 83, 92, 93, 105, 109, 118, 123, 135, 137, 142, 153, 160, 181, 183, 184, 185, 191, 197, 218, 246, 252, 265, 273, 294, 319, 341, 342], "ζ = 1/2*": [23, 27, 48, 50, 61, 61, 63, 78, 80, 94, 97, 101, 106, 110, 114, 122, 135, 135, 139, 152, 157, 163, 170, 182, 189, 193, 202, 213, 245, 251, 266, 273, 297, 323, 341, 343], "ζ = 1": [38, 41, 43, 52, 57, 61, 83, 84, 87, 96, 96, 107, 110, 115, 118, 124, 127, 133, 135, 147, 152, 155, 157, 179, 189, 194, 205, 209, 245, 251, 266, 274, 300, 326, 341, 343]}, "(0, 0, ζ)": {"ζ = 0": [0, 0, 0, 59, 61, 67, 68, 75, 79, 79, 92, 93, 109, 114, 118, 121, 135, 137, 142, 153, 160, 164, 181, 184, 185, 188, 191, 218, 246, 252, 265, 294, 315, 319, 342, 351], "ζ = 1/2*": [49, 51, 56, 63, 67, 71, 83, 85, 86, 89, 94, 100, 113, 117, 119, 127, 132, 132, 135, 156, 163, 164, 166, 170, 176, 184, 198, 204, 253, 253, 279, 282, 317, 325, 330, 345], "ζ = 1": [38, 41, 43, 52, 57, 61, 83, 84, 87, 96, 96, 107, 110, 115, 118, 124, 127, 133, 135, 147, 152, 155, 157, 179, 189, 194, 205, 209, 245, 251, 266, 274, 300, 326, 341, 343]}}, "density_of_states": {"bin_width_cm-1": 20, "percent_of_modes": [0, 2, 9, 10, 11, 10, 10, 9, 6, 8, 3, 0, 6, 3, 3, 3, 5, 3]}, "mean_frequency_cm-1": 158, "mean_frequency_by_element_cm-1": {"K": 104, "Sc": 221, "P": 207}, "debye_temperature_of_the_mean_frequency_K": 303, "widest_gap_cm-1": 26, "branch_groups": [{"branches": 28, "range_cm-1": [0, 219], "kinetic_energy_percent": {"K": 64, "P": 26, "Sc": 10}}, {"branches": 2, "range_cm-1": [245, 254], "kinetic_energy_percent": {"Sc": 50, "P": 48}}, {"branches": 6, "range_cm-1": [264, 351], "kinetic_energy_percent": {"P": 62, "Sc": 36}}], "zero_point_energy_meV_per_atom": 29.4, "vibrational_free_energy_meV_per_atom": {"50 K": 29, "100 K": 24, "200 K": 2, "298 K": -31, "600 K": -175, "1000 K": -425}, "vibrational_entropy_J_per_K_mol_atoms": {"50 K": 5.0, "100 K": 13.9, "200 K": 27.4, "298 K": 36.6, "600 K": 53.4, "1000 K": 66.1}, "isochoric_heat_capacity_J_per_K_mol_atoms": {"50 K": 8.9, "100 K": 16.6, "200 K": 22.0, "298 K": 23.5, "600 K": 24.6, "1000 K": 24.8}, "isochoric_specific_heat_at_298_K_J_per_g_K": 0.629, "mean_on_site_force_constant_N_per_m": {"K": 29, "Sc": 154, "P": 90}, "rms_displacement_along_one_axis_at_298_K_Å": {"K": 0.178, "Sc": 0.107, "P": 0.124}, "rms_displacement_along_one_axis_at_0_K_Å": {"K": 0.071, "Sc": 0.049, "P": 0.058}, "rms_displacement_by_axis_at_298_K_Å": {"K": {"a": 0.177, "b": 0.177, "c": 0.178}, "Sc": {"a": 0.111, "b": 0.111, "c": 0.098}, "P": {"a": 0.126, "b": 0.129, "c": 0.117}}}, "ground_state": {"method": "r²SCAN+rVV10", "program": "dft", "energy_above_hull_meV_per_atom": 0, "magnetic_order": "none"}, "notes_on_the_results": {"notes": ["The zone's boundary is listed only where a wave doubles the cell. The softest mode there has 85% of its kinetic energy on K and 15% on P. K moves furthest."]}, "run_times": {"this_property": ["r²SCAN+rVV10 single point, 49 runs: from 7 s (12 atoms, 64 k-points) to 42 s (24 atoms, 32 k-points) on 16 vCPUs, summing to 17 min.", "r²SCAN DFPT permittivity and Born charges with their ground state (12 atoms, 72 k-points, further k-points of its own for the field's response): 14 s on 16 vCPUs (AMD EPYC).", "phonopy, phonon spectrum and thermal properties from given force constants (12 atoms): 3 s on 4 vCPUs (AMD EPYC).", "phonopy, phonon density of states from given force constants (12 atoms): 2 s on 4 vCPUs (AMD EPYC).", "phonopy, phonon dispersion from given force constants (12 atoms): 1 s on 4 vCPUs (AMD EPYC).", "Together these used 4.7 vCPU-hours."]}}